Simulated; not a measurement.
{"series": "On fluorinated monoclinic ZrO₂(-111), with 18.0 F per nm², one Zr atom takes one N₂H₄ after another", "what_changes": "their number", "about": "These values are gathered from the members' own records, and the series may have further members that aren't given here. A pair of members is compared in the methods that have both. The methods disagree on it if two put it in opposite orders, each by more than any stated margin, and it's otherwise too close to tell if one is within that margin. Signs are counted likewise. A percentage is null where the mean size is within the margin. Agreement between methods doesn't show that they're right.", "quantities": [{"quantity": "the energy to take up the last ligand, in eV", "methods_and_checks": ["A model of a step in thermal atomic layer etching. Materials and reagents are varied systematically, so this pair needn't be a known or workable etch. Each value is the energy of its equation's right side less the left, so a large positive one is a very unfavourable step. What isn't in square brackets is a gas. Each gas is the one written molecule, though some would condense or form dimers, as those of Al and Ga do strongly. Plane-wave PAW DFT, with no zero-point terms. Learned potentials proposed the structures, r²SCAN+rVV10 converged them, and any other method is a single point on those. RPBE has no dispersion term, so can put a state that dispersion binds, as it does a large adsorbed molecule, far too high. This sort of step hasn't been checked against measurements on surfaces. With two or more ligands on the atom, one search alone can miss a far lower form. "], "members": [{"member": "1", "note": "[surface] + N₂H₄ → [Zr with 1 N₂H₄]. It starts from a rebuilt surface, 0.85 eV below the prepared one in r²SCAN+rVV10, in which the Zr atom has already come out onto the surface, 6.4 Å from its site, and has 6 F as neighbours. An O and an F have also traded sites 8 Å from that atom, which gives 0.2 eV of that gain. With 1 N₂H₄, 1 of the surface's own O has changed site. That state's energy includes this, on which the methods can differ much. With 1 N₂H₄, the Zr atom has moved 6.4 Å from its place in the rebuilt surface. The whole face can rebuild to a lower form. Its own record lists a doubt.", "r²SCAN+rVV10": -2.03, "HSE06-D3(BJ)": -1.78, "rev-vdW-DF2": -1.57, "RPBE": 0.13, "ωB97M-V": -2.04}, {"member": "2", "note": "[Zr with 1 N₂H₄] + N₂H₄ → [Zr with 2 N₂H₄]. It starts from a rebuilt surface, 0.85 eV below the prepared one in r²SCAN+rVV10, in which the Zr atom has already come out onto the surface, 6.4 Å from its site, and has 6 F as neighbours. An O and an F have also traded sites 8 Å from that atom, which gives 0.2 eV of that gain. With 1 N₂H₄, 1 of the surface's own O has changed site. That state's energy includes this, on which the methods can differ much. With 1 N₂H₄, the Zr atom has moved 6.4 Å from its place in the rebuilt surface. With 2 N₂H₄, 1 of the surface's own O has changed site. That state's energy includes this, on which the methods can differ much. With 2 N₂H₄, the Zr atom has moved 6.4 Å from its place in the rebuilt surface. The whole face can rebuild to a lower form. Its own record lists a doubt.", "r²SCAN+rVV10": -1.43, "HSE06-D3(BJ)": -1.39, "rev-vdW-DF2": -1.33, "RPBE": -0.82, "ωB97M-V": -1.41}], "agreement": {"margin": 0.03, "all methods but RPBE": {"on_each_member's_sign": {"agree": 2, "disagree": 0}, "on_each_pair's_order": {"agree": 1, "disagree": 0}}, "all methods": {"on_each_member's_sign": {"agree": 1, "disagree": 1}, "on_each_pair's_order": {"agree": 0, "disagree": 1}}, "HSE06-D3(BJ) against r²SCAN+rVV10": {"on_each_member's_sign": {"agree": 2, "disagree": 0}, "on_each_pair's_order": {"agree": 1, "disagree": 0}, "mean_difference": 0.145, "mean_absolute_difference_as_percent_of_the_mean_size": 8.4, "mean_absolute_difference_in_changes_between_members_as_percent_of_their_mean_size": 35.0}, "rev-vdW-DF2 against r²SCAN+rVV10": {"on_each_member's_sign": {"agree": 2, "disagree": 0}, "on_each_pair's_order": {"agree": 1, "disagree": 0}, "mean_difference": 0.28, "mean_absolute_difference_as_percent_of_the_mean_size": 16.2, "mean_absolute_difference_in_changes_between_members_as_percent_of_their_mean_size": 60.0}, "ωB97M-V against r²SCAN+rVV10": {"on_each_member's_sign": {"agree": 2, "disagree": 0}, "on_each_pair's_order": {"agree": 1, "disagree": 0}, "mean_difference": 0.005, "mean_absolute_difference_as_percent_of_the_mean_size": 0.9, "mean_absolute_difference_in_changes_between_members_as_percent_of_their_mean_size": 5.0}, "RPBE against r²SCAN+rVV10": {"on_each_member's_sign": {"agree": 1, "disagree": 1}, "on_each_pair's_order": {"agree": 0, "disagree": 1}, "mean_difference": 1.38, "mean_absolute_difference_as_percent_of_the_mean_size": 80.1, "mean_absolute_difference_in_changes_between_members_as_percent_of_their_mean_size": 258.3}}}, {"quantity": "the energy for the atom to leave with its ligands, in eV", "methods_and_checks": ["A model of a step in thermal atomic layer etching. Materials and reagents are varied systematically, so this pair needn't be a known or workable etch. Each value is the energy of its equation's right side less the left, so a large positive one is a very unfavourable step. What isn't in square brackets is a gas. Each gas is the one written molecule, though some would condense or form dimers, as those of Al and Ga do strongly. Plane-wave PAW DFT, with no zero-point terms. Learned potentials proposed the structures, r²SCAN+rVV10 converged them, and any other method is a single point on those. RPBE has no dispersion term, so can put a state that dispersion binds, as it does a large adsorbed molecule, far too high. This sort of step hasn't been checked against measurements on surfaces. With two or more ligands on the atom, one search alone can miss a far lower form. "], "members": [{"member": "1", "note": "[Zr with 1 N₂H₄] → [vacancy] + ZrF₄(N₂H₄). It starts from a rebuilt surface, 0.85 eV below the prepared one in r²SCAN+rVV10, in which the Zr atom has already come out onto the surface, 6.4 Å from its site, and has 6 F as neighbours. An O and an F have also traded sites 8 Å from that atom, which gives 0.2 eV of that gain. With 1 N₂H₄, 1 of the surface's own O has changed site. That state's energy includes this, on which the methods can differ much. With 1 N₂H₄, the Zr atom has moved 6.4 Å from its place in the rebuilt surface. The whole face can rebuild to a lower form. Its own record lists a doubt.", "r²SCAN+rVV10": 3.57, "HSE06-D3(BJ)": 3.21, "rev-vdW-DF2": 2.69, "RPBE": 0.1, "ωB97M-V": 3.66}, {"member": "2", "note": "[Zr with 2 N₂H₄] → [vacancy] + ZrF₄(N₂H₄)₂. It starts from a rebuilt surface, 0.85 eV below the prepared one in r²SCAN+rVV10, in which the Zr atom has already come out onto the surface, 6.4 Å from its site, and has 6 F as neighbours. An O and an F have also traded sites 8 Å from that atom, which gives 0.2 eV of that gain. With 2 N₂H₄, 1 of the surface's own O has changed site. That state's energy includes this, on which the methods can differ much. With 2 N₂H₄, the Zr atom has moved 6.4 Å from its place in the rebuilt surface. The whole face can rebuild to a lower form. Its own record lists a doubt.", "r²SCAN+rVV10": 3.88, "HSE06-D3(BJ)": 3.57, "rev-vdW-DF2": 3.02, "RPBE": 0.36, "ωB97M-V": 3.96}], "agreement": {"margin": 0.03, "all methods but RPBE": {"on_each_member's_sign": {"agree": 2, "disagree": 0}, "on_each_pair's_order": {"agree": 1, "disagree": 0}}, "all methods": {"on_each_member's_sign": {"agree": 2, "disagree": 0}, "on_each_pair's_order": {"agree": 1, "disagree": 0}}, "HSE06-D3(BJ) against r²SCAN+rVV10": {"on_each_member's_sign": {"agree": 2, "disagree": 0}, "on_each_pair's_order": {"agree": 1, "disagree": 0}, "mean_difference": -0.335, "mean_absolute_difference_as_percent_of_the_mean_size": 9.0, "mean_absolute_difference_in_changes_between_members_as_percent_of_their_mean_size": 16.1}, "rev-vdW-DF2 against r²SCAN+rVV10": {"on_each_member's_sign": {"agree": 2, "disagree": 0}, "on_each_pair's_order": {"agree": 1, "disagree": 0}, "mean_difference": -0.87, "mean_absolute_difference_as_percent_of_the_mean_size": 23.4, "mean_absolute_difference_in_changes_between_members_as_percent_of_their_mean_size": 6.5}, "ωB97M-V against r²SCAN+rVV10": {"on_each_member's_sign": {"agree": 2, "disagree": 0}, "on_each_pair's_order": {"agree": 1, "disagree": 0}, "mean_difference": 0.085, "mean_absolute_difference_as_percent_of_the_mean_size": 2.3, "mean_absolute_difference_in_changes_between_members_as_percent_of_their_mean_size": 3.2}, "RPBE against r²SCAN+rVV10": {"on_each_member's_sign": {"agree": 2, "disagree": 0}, "on_each_pair's_order": {"agree": 1, "disagree": 0}, "mean_difference": -3.5, "mean_absolute_difference_as_percent_of_the_mean_size": 93.8, "mean_absolute_difference_in_changes_between_members_as_percent_of_their_mean_size": 16.1}}}, {"quantity": "the energy of the whole removal from this site, in eV", "methods_and_checks": ["A model of a step in thermal atomic layer etching. Materials and reagents are varied systematically, so this pair needn't be a known or workable etch. Each value is the energy of its equation's right side less the left, so a large positive one is a very unfavourable step. What isn't in square brackets is a gas. Each gas is the one written molecule, though some would condense or form dimers, as those of Al and Ga do strongly. Plane-wave PAW DFT, with no zero-point terms. Learned potentials proposed the structures, r²SCAN+rVV10 converged them, and any other method is a single point on those. RPBE has no dispersion term, so can put a state that dispersion binds, as it does a large adsorbed molecule, far too high. This sort of step hasn't been checked against measurements on surfaces. With two or more ligands on the atom, one search alone can miss a far lower form. "], "members": [{"member": "1", "note": "[surface] + N₂H₄ → [vacancy] + ZrF₄(N₂H₄). It starts from a rebuilt surface, 0.85 eV below the prepared one in r²SCAN+rVV10, in which the Zr atom has already come out onto the surface, 6.4 Å from its site, and has 6 F as neighbours. An O and an F have also traded sites 8 Å from that atom, which gives 0.2 eV of that gain. The whole face can rebuild to a lower form. Its own record lists a doubt.", "r²SCAN+rVV10": 1.54, "HSE06-D3(BJ)": 1.44, "rev-vdW-DF2": 1.12, "RPBE": 0.23, "ωB97M-V": 1.62}, {"member": "2", "note": "[surface] + 2 N₂H₄ → [vacancy] + ZrF₄(N₂H₄)₂. It starts from a rebuilt surface, 0.85 eV below the prepared one in r²SCAN+rVV10, in which the Zr atom has already come out onto the surface, 6.4 Å from its site, and has 6 F as neighbours. An O and an F have also traded sites 8 Å from that atom, which gives 0.2 eV of that gain. The whole face can rebuild to a lower form. Its own record lists a doubt.", "r²SCAN+rVV10": 0.41, "HSE06-D3(BJ)": 0.41, "rev-vdW-DF2": 0.12, "RPBE": -0.34, "ωB97M-V": 0.52}], "agreement": {"margin": 0.03, "all methods but RPBE": {"on_each_member's_sign": {"agree": 2, "disagree": 0}, "on_each_pair's_order": {"agree": 1, "disagree": 0}}, "all methods": {"on_each_member's_sign": {"agree": 1, "disagree": 1}, "on_each_pair's_order": {"agree": 1, "disagree": 0}}, "HSE06-D3(BJ) against r²SCAN+rVV10": {"on_each_member's_sign": {"agree": 2, "disagree": 0}, "on_each_pair's_order": {"agree": 1, "disagree": 0}, "mean_difference": -0.05, "mean_absolute_difference_as_percent_of_the_mean_size": 5.1, "mean_absolute_difference_in_changes_between_members_as_percent_of_their_mean_size": 8.8}, "rev-vdW-DF2 against r²SCAN+rVV10": {"on_each_member's_sign": {"agree": 2, "disagree": 0}, "on_each_pair's_order": {"agree": 1, "disagree": 0}, "mean_difference": -0.355, "mean_absolute_difference_as_percent_of_the_mean_size": 36.4, "mean_absolute_difference_in_changes_between_members_as_percent_of_their_mean_size": 11.5}, "ωB97M-V against r²SCAN+rVV10": {"on_each_member's_sign": {"agree": 2, "disagree": 0}, "on_each_pair's_order": {"agree": 1, "disagree": 0}, "mean_difference": 0.095, "mean_absolute_difference_as_percent_of_the_mean_size": 9.7, "mean_absolute_difference_in_changes_between_members_as_percent_of_their_mean_size": 2.7}, "RPBE against r²SCAN+rVV10": {"on_each_member's_sign": {"agree": 1, "disagree": 1}, "on_each_pair's_order": {"agree": 1, "disagree": 0}, "mean_difference": -1.03, "mean_absolute_difference_as_percent_of_the_mean_size": 105.6, "mean_absolute_difference_in_changes_between_members_as_percent_of_their_mean_size": 49.6}}}]}